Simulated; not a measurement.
{"series": "On BaF₂(111), one Ba atom takes one py after another", "what_changes": "their number", "about": "These values are gathered from the members' own records, and the series may have further members that aren't given here. A pair of members is compared in the methods that have both. The methods disagree on it if two put it in opposite orders, each by more than any stated margin, and it's otherwise too close to tell if one is within that margin. Signs are counted likewise. A percentage is null where the mean size is within the margin. Agreement between methods doesn't show that they're right.", "quantities": [{"quantity": "the energy to take up the last ligand, in eV", "methods_and_checks": ["A model of a step in thermal atomic layer etching. Materials and reagents are varied systematically, so this pair needn't be a known or workable etch. Each value is the energy of its equation's right side less the left, so a large positive one is a very unfavourable step. What isn't in square brackets is a gas. Each gas is the one written molecule, though some would condense or form dimers, as those of Al and Ga do strongly. Plane-wave PAW DFT, with no zero-point terms. Learned potentials proposed the structures, r²SCAN+rVV10 converged them, and any other method is a single point on those. RPBE has no dispersion term, so can put a state that dispersion binds, as it does a large adsorbed molecule, far too high. This sort of step hasn't been checked against measurements on surfaces. With two or more ligands on the atom, one search alone can miss a far lower form. "], "members": [{"member": "1", "note": "[surface] + pyridine → [Ba with 1 py]. py is pyridine.", "r²SCAN+rVV10": -0.56, "HSE06-D3(BJ)": -0.62, "rev-vdW-DF2": -0.46, "RPBE": 0.11, "ωB97M-V": -0.57}, {"member": "2", "note": "[Ba with 1 py] + pyridine → [Ba with 2 py]. py is pyridine.", "r²SCAN+rVV10": -0.52, "HSE06-D3(BJ)": -0.55, "rev-vdW-DF2": -0.41, "RPBE": 0.28, "ωB97M-V": -0.53}], "agreement": {"margin": 0.03, "all methods but RPBE": {"on_each_member's_sign": {"agree": 2, "disagree": 0}, "on_each_pair's_order": {"agree": 1, "disagree": 0}}, "all methods": {"on_each_member's_sign": {"agree": 0, "disagree": 2}, "on_each_pair's_order": {"agree": 1, "disagree": 0}}, "HSE06-D3(BJ) against r²SCAN+rVV10": {"on_each_member's_sign": {"agree": 2, "disagree": 0}, "on_each_pair's_order": {"agree": 1, "disagree": 0}, "mean_difference": -0.045, "mean_absolute_difference_as_percent_of_the_mean_size": 8.3, "mean_absolute_difference_in_changes_between_members_as_percent_of_their_mean_size": 75.0}, "rev-vdW-DF2 against r²SCAN+rVV10": {"on_each_member's_sign": {"agree": 2, "disagree": 0}, "on_each_pair's_order": {"agree": 1, "disagree": 0}, "mean_difference": 0.105, "mean_absolute_difference_as_percent_of_the_mean_size": 19.4, "mean_absolute_difference_in_changes_between_members_as_percent_of_their_mean_size": 25.0}, "ωB97M-V against r²SCAN+rVV10": {"on_each_member's_sign": {"agree": 2, "disagree": 0}, "on_each_pair's_order": {"agree": 1, "disagree": 0}, "mean_difference": -0.01, "mean_absolute_difference_as_percent_of_the_mean_size": 1.9, "mean_absolute_difference_in_changes_between_members_as_percent_of_their_mean_size": 0.0}, "RPBE against r²SCAN+rVV10": {"on_each_member's_sign": {"agree": 0, "disagree": 2}, "on_each_pair's_order": {"agree": 1, "disagree": 0}, "mean_difference": 0.735, "mean_absolute_difference_as_percent_of_the_mean_size": 136.1, "mean_absolute_difference_in_changes_between_members_as_percent_of_their_mean_size": 325.0}}}, {"quantity": "the energy for the atom to leave with its ligands, in eV", "methods_and_checks": ["A model of a step in thermal atomic layer etching. Materials and reagents are varied systematically, so this pair needn't be a known or workable etch. Each value is the energy of its equation's right side less the left, so a large positive one is a very unfavourable step. What isn't in square brackets is a gas. Each gas is the one written molecule, though some would condense or form dimers, as those of Al and Ga do strongly. Plane-wave PAW DFT, with no zero-point terms. Learned potentials proposed the structures, r²SCAN+rVV10 converged them, and any other method is a single point on those. RPBE has no dispersion term, so can put a state that dispersion binds, as it does a large adsorbed molecule, far too high. This sort of step hasn't been checked against measurements on surfaces. With two or more ligands on the atom, one search alone can miss a far lower form. "], "members": [{"member": "1", "note": "[Ba with 1 py] → [vacancy] + BaF₂(py).", "r²SCAN+rVV10": 5.81, "HSE06-D3(BJ)": 5.75, "rev-vdW-DF2": 5.25, "RPBE": 3.66, "ωB97M-V": 6.0}, {"member": "2", "note": "[Ba with 2 py] → [vacancy] + BaF₂(py)₂.", "r²SCAN+rVV10": 5.62, "HSE06-D3(BJ)": 5.65, "rev-vdW-DF2": 5.04, "RPBE": 3.2, "ωB97M-V": 5.81}], "agreement": {"margin": 0.03, "all methods but RPBE": {"on_each_member's_sign": {"agree": 2, "disagree": 0}, "on_each_pair's_order": {"agree": 1, "disagree": 0}}, "all methods": {"on_each_member's_sign": {"agree": 2, "disagree": 0}, "on_each_pair's_order": {"agree": 1, "disagree": 0}}, "HSE06-D3(BJ) against r²SCAN+rVV10": {"on_each_member's_sign": {"agree": 2, "disagree": 0}, "on_each_pair's_order": {"agree": 1, "disagree": 0}, "mean_difference": -0.015, "mean_absolute_difference_as_percent_of_the_mean_size": 0.8, "mean_absolute_difference_in_changes_between_members_as_percent_of_their_mean_size": 47.4}, "rev-vdW-DF2 against r²SCAN+rVV10": {"on_each_member's_sign": {"agree": 2, "disagree": 0}, "on_each_pair's_order": {"agree": 1, "disagree": 0}, "mean_difference": -0.57, "mean_absolute_difference_as_percent_of_the_mean_size": 10.0, "mean_absolute_difference_in_changes_between_members_as_percent_of_their_mean_size": 10.5}, "ωB97M-V against r²SCAN+rVV10": {"on_each_member's_sign": {"agree": 2, "disagree": 0}, "on_each_pair's_order": {"agree": 1, "disagree": 0}, "mean_difference": 0.19, "mean_absolute_difference_as_percent_of_the_mean_size": 3.3, "mean_absolute_difference_in_changes_between_members_as_percent_of_their_mean_size": 0.0}, "RPBE against r²SCAN+rVV10": {"on_each_member's_sign": {"agree": 2, "disagree": 0}, "on_each_pair's_order": {"agree": 1, "disagree": 0}, "mean_difference": -2.28, "mean_absolute_difference_as_percent_of_the_mean_size": 40.0, "mean_absolute_difference_in_changes_between_members_as_percent_of_their_mean_size": 142.1}}}, {"quantity": "the energy of the whole removal from this site, in eV", "methods_and_checks": ["A model of a step in thermal atomic layer etching. Materials and reagents are varied systematically, so this pair needn't be a known or workable etch. Each value is the energy of its equation's right side less the left, so a large positive one is a very unfavourable step. What isn't in square brackets is a gas. Each gas is the one written molecule, though some would condense or form dimers, as those of Al and Ga do strongly. Plane-wave PAW DFT, with no zero-point terms. Learned potentials proposed the structures, r²SCAN+rVV10 converged them, and any other method is a single point on those. RPBE has no dispersion term, so can put a state that dispersion binds, as it does a large adsorbed molecule, far too high. This sort of step hasn't been checked against measurements on surfaces. With two or more ligands on the atom, one search alone can miss a far lower form. "], "members": [{"member": "1", "note": "[surface] + pyridine → [vacancy] + BaF₂(py).", "r²SCAN+rVV10": 5.25, "HSE06-D3(BJ)": 5.12, "rev-vdW-DF2": 4.79, "RPBE": 3.77, "ωB97M-V": 5.43}, {"member": "2", "note": "[surface] + 2 pyridine → [vacancy] + BaF₂(py)₂.", "r²SCAN+rVV10": 4.54, "HSE06-D3(BJ)": 4.48, "rev-vdW-DF2": 4.16, "RPBE": 3.59, "ωB97M-V": 4.7}], "agreement": {"margin": 0.03, "all methods but RPBE": {"on_each_member's_sign": {"agree": 2, "disagree": 0}, "on_each_pair's_order": {"agree": 1, "disagree": 0}}, "all methods": {"on_each_member's_sign": {"agree": 2, "disagree": 0}, "on_each_pair's_order": {"agree": 1, "disagree": 0}}, "HSE06-D3(BJ) against r²SCAN+rVV10": {"on_each_member's_sign": {"agree": 2, "disagree": 0}, "on_each_pair's_order": {"agree": 1, "disagree": 0}, "mean_difference": -0.095, "mean_absolute_difference_as_percent_of_the_mean_size": 1.9, "mean_absolute_difference_in_changes_between_members_as_percent_of_their_mean_size": 9.9}, "rev-vdW-DF2 against r²SCAN+rVV10": {"on_each_member's_sign": {"agree": 2, "disagree": 0}, "on_each_pair's_order": {"agree": 1, "disagree": 0}, "mean_difference": -0.42, "mean_absolute_difference_as_percent_of_the_mean_size": 8.6, "mean_absolute_difference_in_changes_between_members_as_percent_of_their_mean_size": 11.3}, "ωB97M-V against r²SCAN+rVV10": {"on_each_member's_sign": {"agree": 2, "disagree": 0}, "on_each_pair's_order": {"agree": 1, "disagree": 0}, "mean_difference": 0.17, "mean_absolute_difference_as_percent_of_the_mean_size": 3.5, "mean_absolute_difference_in_changes_between_members_as_percent_of_their_mean_size": 2.8}, "RPBE against r²SCAN+rVV10": {"on_each_member's_sign": {"agree": 2, "disagree": 0}, "on_each_pair's_order": {"agree": 1, "disagree": 0}, "mean_difference": -1.22, "mean_absolute_difference_as_percent_of_the_mean_size": 24.8, "mean_absolute_difference_in_changes_between_members_as_percent_of_their_mean_size": 74.6}}}, {"quantity": "the energy of the whole removal from the bulk crystal, in eV", "methods_and_checks": ["A model of a step in thermal atomic layer etching. Materials and reagents are varied systematically, so this pair needn't be a known or workable etch. Each value is the energy of its equation's right side less the left, so a large positive one is a very unfavourable step. What isn't in square brackets is a gas. Each gas is the one written molecule, though some would condense or form dimers, as those of Al and Ga do strongly. Plane-wave PAW DFT, with no zero-point terms. Learned potentials proposed the structures, r²SCAN+rVV10 converged them, and any other method is a single point on those. RPBE has no dispersion term, so can put a state that dispersion binds, as it does a large adsorbed molecule, far too high. This sort of step hasn't been checked against measurements on surfaces. With two or more ligands on the atom, one search alone can miss a far lower form. "], "members": [{"member": "1", "note": "[Ba's share of the crystal] + pyridine → BaF₂(py).", "r²SCAN+rVV10": 3.31, "HSE06-D3(BJ)": 3.28, "rev-vdW-DF2": 2.98, "RPBE": 2.26, "ωB97M-V": 3.39}, {"member": "2", "note": "[Ba's share of the crystal] + 2 pyridine → BaF₂(py)₂.", "r²SCAN+rVV10": 2.59, "HSE06-D3(BJ)": 2.63, "rev-vdW-DF2": 2.35, "RPBE": 2.08, "ωB97M-V": 2.66}], "agreement": {"margin": 0.03, "all methods but RPBE": {"on_each_member's_sign": {"agree": 2, "disagree": 0}, "on_each_pair's_order": {"agree": 1, "disagree": 0}}, "all methods": {"on_each_member's_sign": {"agree": 2, "disagree": 0}, "on_each_pair's_order": {"agree": 1, "disagree": 0}}, "HSE06-D3(BJ) against r²SCAN+rVV10": {"on_each_member's_sign": {"agree": 2, "disagree": 0}, "on_each_pair's_order": {"agree": 1, "disagree": 0}, "mean_difference": 0.005, "mean_absolute_difference_as_percent_of_the_mean_size": 1.2, "mean_absolute_difference_in_changes_between_members_as_percent_of_their_mean_size": 9.7}, "rev-vdW-DF2 against r²SCAN+rVV10": {"on_each_member's_sign": {"agree": 2, "disagree": 0}, "on_each_pair's_order": {"agree": 1, "disagree": 0}, "mean_difference": -0.285, "mean_absolute_difference_as_percent_of_the_mean_size": 9.7, "mean_absolute_difference_in_changes_between_members_as_percent_of_their_mean_size": 12.5}, "ωB97M-V against r²SCAN+rVV10": {"on_each_member's_sign": {"agree": 2, "disagree": 0}, "on_each_pair's_order": {"agree": 1, "disagree": 0}, "mean_difference": 0.075, "mean_absolute_difference_as_percent_of_the_mean_size": 2.5, "mean_absolute_difference_in_changes_between_members_as_percent_of_their_mean_size": 1.4}, "RPBE against r²SCAN+rVV10": {"on_each_member's_sign": {"agree": 2, "disagree": 0}, "on_each_pair's_order": {"agree": 1, "disagree": 0}, "mean_difference": -0.78, "mean_absolute_difference_as_percent_of_the_mean_size": 26.4, "mean_absolute_difference_in_changes_between_members_as_percent_of_their_mean_size": 75.0}}}]}